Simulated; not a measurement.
{"formula": "SrScIn2", "space_group": "P4/mmm", "property": "plasma frequency and Fermi velocity", "method": {"name": "r²SCAN", "program": "The DFT code and BoltzTraP2 26.3.1", "known_error": "In our tests on 28 metals, its plasma frequencies missed the measured ones by 13% in the median and were mostly too high, most of all in the magnets Fe and FeSn, at 1.7 and 2.6 times the measured."}, "notes": ["BoltzTraP2 interpolated the bands from 448 irreducible k-points. The sums over the Fermi surface are at 300 K, without spin–orbit coupling. The plasma frequency is Drude's, unscreened. All electrons are taken to have one mean free path λ, which isn't calculated. Correlations that make electrons heavier are left out."], "caution": "The crystal's structure or ground state is in some doubt; see the notes after the results.", "structure": {"cell": {"a": 4.897, "c": 4.529}, "sites": [["Sc", "1a", 0, 0, 0], ["Sr", "1c", 0.5, 0.5, 0], ["In", "2e", 0, 0.5, 0.5]], "relaxed_in": "r²SCAN", "starting_structure": "a guess, made by putting other elements into a known structure and scaling its cell"}, "values": {"plasma_frequency_eV": 4.21, "rms_fermi_velocity_1e5_m_per_s": 7.22, "resistivity_times_mean_free_path_1e-16_ohm_m2": 21.8, "lowest_plasma_frequency_eV": 3.0, "highest_plasma_frequency_eV": 4.7, "resistivity_times_mean_free_path_along_best_axis_1e-16_ohm_m2": 18.3, "resistivity_times_mean_free_path_along_worst_axis_1e-16_ohm_m2": 35.0}, "ground_state": {"method": "r²SCAN", "program": "dft", "energy_above_hull_meV_per_atom": 197, "magnetic_order": "none"}, "notes_on_the_results": {"notes": ["The plasma frequency is 4.70 eV in the ab plane and 3.00 along c, with a root mean square of 4.21. On their own k-mesh, these sums have 0.35 states per eV and atom at the Fermi level.", "The resistivity times λ is 18.3 × 10⁻¹⁶ Ω m² in the ab plane and 35.0 along c, with a harmonic mean of 21.8.", "The remaining notes are on the crystal's structure and ground state.", "Started from a learned potential's guess instead, DFT relaxes the crystal into another form, with space group P4/mmm and 27.37 Å³ per atom, which is 6 meV per atom lower, and which the energy above the hull doesn't count."]}, "run_times": {"this_property": ["r²SCAN single point with band energies, 5 runs (4 atoms, 384 k-points): from 6 s (bands at 75 k-points) to 55 s (bands at 320 k-points) on 4 vCPUs, summing to 2.4 min.", "BoltzTraP2, band interpolation and Boltzmann transport, 3 runs (4 atoms, 6 bands): from 8 s (75 irreducible k-points) to 9 s (448 irreducible k-points) on 4 vCPUs (AMD EPYC), summing to 26 s.", "Together these used 11 vCPU-minutes."]}}